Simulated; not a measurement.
{"material": "R-3 CaPdF₆(01-12) on I-42d CuBSe₂(101)", "family": "junctions of semiconductors and insulators", "design": {"substrate": "CuBSe2", "film": "CaPdF6", "fit": 1}, "method": "One abrupt interface between two stoichiometric slabs in vacuum, at 0 K, with the film strained to the substrate. Indices are on the axes of each space group's standard setting. Each crystal was relaxed beforehand in r²SCAN+rVV10 in VASP. The learned potential PET-MAD ranked its faces and endings, and with D3 chose the arrangement, and but for magnetic metals and some other magnets set the film's thinning and inner displacements and each slab's far face, which DFT holds as they are. r²SCAN+rVV10 in our DFT code (PAW, 480 eV, dipole correction) relaxed up to 6 Å on each side of the interface, and the same atoms of each slab alone, for up to three pairs of endings. The values are those of the pair with the highest work of separation less the cost of its two cuts, which is the potential's less what the bare slabs gain in DFT. Band edges are those of the unstrained bulk crystals in HSE06, plus any spin–orbit shift from r²SCAN in VASP, lined up by the atoms' potentials in each slab's middle, and followed to the interface along any field there.", "check_against_measurements": {"summary": "The valence offsets were compared with published measurements on 103 pairs, whatever face was measured, and the conduction offsets on 40, many of them derived from measured gaps. They were 0.91 and 0.93 eV off (root mean square). Half of the valence offsets were within 0.38 eV, but 19 missed by over 1 eV, and the worst by 3.9 eV. Sorted afterwards, those with a face that is said to be made neutral by a partly filled plane, or with a warning of a field, did no better than predicting no change, and those with a gap of over 6 eV were about 1.2 eV off. The work and the dipole are unchecked. About a fifth of the library was added after this comparison: most of its magnets, ordered alloys and semimetals, every crystal of over 24 atoms, and those with Pr, Nd or a noble gas.", "properties": {"valence offset": {"bar": "missed, with a mean error in a change of 0.92 eV, against a bar of 0.35 and 1.76 for predicting no change", "least_change_taken_as_resolved": "0.95 eV"}, "conduction offset": {"bar": "missed, with a mean error in a change of 0.70 eV, against a bar of 0.35 and 1.42 for predicting no change", "least_change_taken_as_resolved": "0.95 eV"}}}, "known_limit": "Our DFT code often warns that a k-mesh, which is shifted off Γ, lacks the crystal's symmetry. For 107 bulk crystals with that warning, the HSE06 gaps were within 0.1 eV of VASP's. Its effect on the slabs is untested.", "warnings": ["Nothing tests how far the two crystals would react in time, or whether this interface could be grown. Other faces, endings or oxygen contents can give very different values."], "caution": "Some of these results are doubtful; see the notes after them.", "substrate": {"formula": "CuBSe2", "space_group": "I-42d", "lattice_lengths_A": [5.273, 5.273, 9.643], "face": "(101)", "cells_in_the_ending": 1, "outer_planes_before_relaxing": "Cu, Se at 0.6 Å, Cu at 1.2 Å, Se at 1.9 Å", "on_the_relaxed_bare_face": "each element's outermost atom lies at a depth of 0.0 Å for Se, 0.3 Å for Cu and 1.9 Å for B", "hse06_gap_eV": 2.34, "r2scan_rvv10_gap_without_spin_orbit_coupling_eV": 1.66, "spin_orbit_coupling_included": true, "bare_ionisation_energy_eV": 5.24, "bare_electron_affinity_eV": 2.9}, "film": {"formula": "CaPdF6", "space_group": "R-3", "lattice_lengths_A": [5.058, 5.058, 14.7], "face": "(01-12)", "cells_in_the_ending": 1, "outer_planes_before_relaxing": "F, F₂ at 1.0 Å, CaPd at 1.7 Å, F₂ at 2.3 Å", "on_the_relaxed_bare_face": "each element's outermost atom lies at a depth of 0.0 Å for F, 1.6 Å for Pd and 1.7 Å for Ca", "note": "The lattice lengths are the unstrained crystal's, and the bare levels the strained film's.", "hse06_gap_eV": 4.43, "r2scan_rvv10_gap_without_spin_orbit_coupling_eV": 2.65, "spin_orbit_coupling_included": true, "bare_ionisation_energy_eV": 10.43, "bare_electron_affinity_eV": 5.99}, "fit": "2 cells of CaPdF₆(01-12) on 2 of CuBSe₂(101), with [2-1-10] along [010], in 58.0 Å² and 144 atoms; the film is strained by +4.3% and −3.7% in the plane and +0.2% along its normal", "values": {"valence_offset_eV": -3.26, "conduction_offset_eV": -1.17, "work_of_separation_J_per_m2": 0.89, "shortest_distance_across_A": 1.96, "interface_dipole_eV": 1.93, "alignment": "staggered (type II), with the lower conduction edge in CaPdF₆ and the higher valence edge in CuBSe₂"}, "standard_errors": {}, "definitions": {"valence_offset_eV": "The film's valence edge less the substrate's.", "conduction_offset_eV": "The film's conduction edge less the substrate's.", "work_of_separation_J_per_m2": "The energy to part the interface into two relaxed slabs, with the film still strained.", "shortest_distance_across_A": "The shortest distance between an atom of the substrate and one of the film.", "interface_dipole_eV": "How far joining raises the film's levels against the substrate's, from where a common vacuum level puts them."}, "search": ["the learned potential PET-MAD, with D3's dispersion, relaxed 64 placings of 2 pairs of endings, and has a work of separation of 1.14 J/m² for this one", "CuBSe₂ ends, before relaxing and in one cell of its face, in Cu, Se at 0.6 Å, Cu at 1.2 Å, Se at 1.9 Å", "CaPdF₆ ends, before relaxing and in one cell of its face, in F, F₂ at 1.0 Å, CaPd at 1.7 Å, F₂ at 2.3 Å"], "other_endings": ["in the same DFT with CuBSe₂ ending in Se, B at 0.4 Å, Se at 0.9 Å, B at 1.5 Å, which ranks 0.20 J/m² behind: valence offset −3.17 eV, conduction offset −1.08 eV, dipole +1.52 eV and work of separation 0.68 J/m², with a bare ionisation energy of 5.74 eV for CuBSe₂ and F–B nearest across (its joined cell's furthest atom, of F, moved 3.20 Å; less sure, for next to no gap in the joined cell, a rearranged joined cell and the start of a reaction or of mixing)"], "bonding": "shortest distance across 1.96 Å (F–Cu, the film's atom first); contacts within 1.17 times their covalent radii and 0.7 Å of both atoms' shortest: F–Cu 6.9 per nm² at 1.96–2.02 Å", "structure": {"cell_A": [[5.273, 0.0, 0.0], [0.0, 10.991, 0.0], [0.0, 0.0, 50.4]], "symbols": "Se B Se B Se Cu Se Cu Se B Se B Se Cu Se Cu Se B Se B Se Cu Se Cu Se B Se B Se Cu Se Cu Se B Se B Se Cu Se Cu Se B Se B Se Cu Se Cu Se B Se B Se Cu Se Cu Se B Se B Se Cu Se Cu F F F Ca Pd F F F F F F Ca Pd F F F F F F Ca Pd F F F F F F Ca Pd F F F F F F Ca Pd F F F F F F Ca Pd F F F F F F Ca Pd F F F F F F Ca Pd F F F F F F Ca Pd F F F F F F Ca Pd F F F", "substrate_atoms": 64, "positions_from_the_learned_potential_A": [[3.92, 0.52, 6.73], [2.93, 1.99, 7.62], [3.73, 3.81, 7.43], [5.27, 10.91, 8.15], [1.24, 1.63, 8.55], [5.22, 3.47, 9.28], [1.57, 5.07, 9.9], [2.64, 1.29, 10.44], [3.95, 3.1, 11.25], [2.63, 4.66, 11.63], [1.08, 0.86, 12.2], [5.27, 2.55, 12.77], [1.32, 4.12, 13.14], [2.64, 0.44, 13.93], [4.2, 2.13, 14.51], [2.64, 3.82, 15.09], [1.32, 0.13, 15.88], [5.27, 1.7, 16.24], [1.08, 3.39, 16.82], [5.27, 5.08, 17.4], [3.96, 1.16, 17.77], [2.64, 2.97, 18.56], [4.2, 4.66, 19.12], [5.23, 0.82, 19.77], [1.3, 2.67, 20.45], [5.27, 4.23, 20.87], [3.64, 0.41, 21.48], [2.53, 2.15, 22.05], [3.93, 3.73, 22.38], [0.23, 0.17, 22.81], [1.61, 1.73, 23.76], [0.24, 3.59, 24.16], [1.28, 6.02, 6.73], [0.29, 7.49, 7.62], [1.09, 9.31, 7.43], [2.63, 5.41, 8.15], [3.87, 7.13, 8.55], [2.58, 8.97, 9.28], [4.2, 10.56, 9.9], [0.0, 6.79, 10.44], [1.32, 8.59, 11.25], [5.27, 10.15, 11.63], [3.71, 6.36, 12.2], [2.64, 8.05, 12.77], [3.96, 9.62, 13.14], [5.27, 5.93, 13.93], [1.56, 7.62, 14.51], [5.27, 9.31, 15.09], [3.96, 5.62, 15.88], [2.64, 7.2, 16.24], [3.71, 8.89, 16.82], [2.64, 10.58, 17.4], [1.32, 6.65, 17.77], [5.27, 8.46, 18.56], [1.55, 10.15, 19.14], [2.64, 6.34, 19.7], [3.95, 8.14, 20.49], [2.62, 9.68, 20.88], [1.09, 5.9, 21.42], [5.22, 7.56, 22.05], [1.29, 9.13, 22.39], [2.76, 5.75, 23.14], [4.56, 7.04, 23.89], [2.73, 8.36, 24.1], [2.58, 1.95, 43.67], [5.02, 6.85, 42.68], [4.22, 3.92, 42.67], [0.79, 5.05, 41.92], [3.46, 2.27, 42.04], [2.72, 6.11, 41.41], [1.91, 3.19, 41.41], [4.33, 2.6, 40.33], [0.02, 5.33, 39.88], [2.47, 4.74, 38.87], [1.65, 7.29, 38.83], [3.56, 2.88, 38.21], [0.92, 5.63, 38.21], [0.18, 3.97, 37.59], [4.63, 6.51, 37.55], [1.78, 5.93, 36.52], [2.69, 3.17, 36.12], [5.12, 2.59, 35.09], [4.29, 5.12, 35.05], [0.92, 6.22, 34.44], [3.56, 3.47, 34.44], [2.82, 7.31, 33.82], [1.99, 4.35, 33.78], [4.42, 3.77, 32.75], [0.06, 6.5, 32.35], [2.49, 5.92, 31.32], [1.65, 2.96, 31.28], [3.56, 4.04, 30.74], [0.94, 6.81, 30.67], [0.16, 5.17, 29.98], [4.63, 2.19, 29.93], [1.85, 7.1, 29.0], [3.6, 3.88, 28.33], [4.33, 3.51, 25.81], [3.61, 6.13, 26.65], [0.1, 7.21, 27.55], [2.69, 4.42, 26.58], [1.74, 2.77, 26.49], [1.03, 5.15, 27.29], [1.77, 4.81, 24.72], [2.58, 7.44, 43.67], [5.02, 1.36, 42.68], [4.22, 9.42, 42.67], [0.79, 10.54, 41.92], [3.46, 7.76, 42.04], [2.72, 0.62, 41.41], [1.91, 8.68, 41.41], [4.33, 8.09, 40.33], [0.02, 10.82, 39.88], [2.47, 10.23, 38.87], [1.65, 1.79, 38.83], [3.56, 8.38, 38.21], [0.92, 0.13, 38.21], [0.18, 9.47, 37.59], [4.63, 1.02, 37.55], [1.78, 0.43, 36.52], [2.69, 8.66, 36.12], [5.12, 8.08, 35.09], [4.29, 10.62, 35.05], [0.92, 0.72, 34.44], [3.56, 8.96, 34.44], [2.82, 1.81, 33.82], [1.99, 9.85, 33.78], [4.42, 9.26, 32.75], [0.06, 1.01, 32.35], [2.49, 0.43, 31.32], [1.65, 8.46, 31.28], [3.54, 9.55, 30.73], [0.92, 1.3, 30.68], [0.09, 10.68, 30.0], [4.69, 7.71, 29.81], [1.7, 1.7, 28.97], [2.35, 9.84, 28.73], [4.2, 9.0, 27.0], [3.57, 0.69, 27.17], [5.18, 2.1, 27.62], [2.6, 10.07, 26.84], [1.65, 8.42, 26.33], [0.99, 0.13, 26.65], [2.94, 10.18, 24.91]], "relaxed_positions_A": [[3.92, 0.52, 6.73], [2.93, 1.99, 7.62], [3.73, 3.81, 7.43], [5.27, 10.91, 8.15], [1.24, 1.63, 8.55], [5.22, 3.47, 9.28], [1.57, 5.07, 9.9], [2.64, 1.29, 10.44], [3.95, 3.1, 11.25], [2.63, 4.66, 11.63], [1.08, 0.86, 12.2], [5.27, 2.55, 12.77], [1.32, 4.12, 13.14], [2.64, 0.44, 13.93], [4.2, 2.13, 14.51], [2.64, 3.82, 15.09], [1.32, 0.13, 15.88], [5.27, 1.7, 16.24], [1.08, 3.39, 16.82], [5.27, 5.08, 17.4], [3.96, 1.16, 17.77], [2.64, 2.97, 18.56], [4.19, 4.66, 19.13], [5.22, 0.82, 19.76], [1.3, 2.65, 20.44], [5.27, 4.21, 20.87], [3.66, 0.39, 21.49], [2.52, 2.11, 22.03], [3.93, 3.69, 22.38], [0.22, 0.16, 22.91], [1.65, 1.71, 23.78], [0.2, 3.52, 24.16], [1.28, 6.02, 6.73], [0.29, 7.49, 7.62], [1.09, 9.31, 7.43], [2.63, 5.41, 8.15], [3.87, 7.13, 8.55], [2.58, 8.97, 9.28], [4.2, 10.56, 9.9], [0.0, 6.79, 10.44], [1.32, 8.59, 11.25], [5.27, 10.15, 11.63], [3.71, 6.36, 12.2], [2.64, 8.05, 12.77], [3.96, 9.62, 13.14], [5.27, 5.93, 13.93], [1.56, 7.62, 14.51], [5.27, 9.31, 15.09], [3.96, 5.62, 15.88], [2.64, 7.2, 16.24], [3.71, 8.89, 16.82], [2.64, 10.58, 17.4], [1.32, 6.65, 17.77], [5.27, 8.46, 18.56], [1.55, 10.15, 19.14], [2.61, 6.32, 19.71], [3.93, 8.12, 20.48], [2.62, 9.68, 20.88], [1.08, 5.89, 21.45], [5.19, 7.55, 22.04], [1.27, 9.13, 22.37], [2.75, 5.7, 23.18], [4.49, 7.1, 23.88], [2.68, 8.45, 24.09], [2.63, 1.88, 43.72], [5.08, 6.79, 42.73], [4.27, 3.86, 42.72], [0.84, 4.98, 41.97], [3.52, 2.2, 42.09], [2.78, 6.05, 41.46], [1.96, 3.12, 41.47], [4.39, 2.54, 40.39], [0.08, 5.26, 39.93], [2.53, 4.67, 38.93], [1.71, 7.22, 38.88], [3.61, 2.82, 38.26], [0.97, 5.56, 38.26], [0.24, 3.91, 37.65], [4.68, 6.45, 37.61], [1.84, 5.86, 36.58], [2.75, 3.1, 36.18], [5.18, 2.52, 35.15], [4.35, 5.06, 35.1], [0.98, 6.15, 34.49], [3.61, 3.4, 34.49], [2.88, 7.25, 33.88], [2.04, 4.29, 33.84], [4.47, 3.7, 32.81], [0.11, 6.44, 32.41], [2.54, 5.86, 31.38], [1.71, 2.9, 31.33], [3.59, 4.01, 30.7], [0.98, 6.75, 30.71], [0.23, 5.1, 30.05], [4.68, 2.13, 30.02], [1.87, 7.06, 29.04], [3.72, 3.8, 28.48], [4.35, 3.51, 25.84], [3.6, 6.19, 26.66], [0.14, 7.19, 27.51], [2.7, 4.45, 26.58], [1.76, 2.77, 26.52], [1.0, 5.18, 27.27], [1.59, 4.84, 24.58], [2.63, 7.38, 43.72], [5.08, 1.29, 42.73], [4.27, 9.36, 42.72], [0.84, 10.48, 41.97], [3.52, 7.7, 42.09], [2.78, 0.55, 41.46], [1.96, 8.62, 41.47], [4.39, 8.03, 40.39], [0.08, 10.76, 39.93], [2.53, 10.17, 38.93], [1.71, 1.73, 38.88], [3.61, 8.31, 38.26], [0.97, 0.07, 38.26], [0.24, 9.41, 37.65], [4.68, 0.95, 37.61], [1.84, 0.37, 36.58], [2.75, 8.6, 36.18], [5.18, 8.02, 35.15], [4.35, 10.55, 35.1], [0.98, 0.66, 34.49], [3.61, 8.9, 34.49], [2.88, 1.75, 33.88], [2.04, 9.78, 33.84], [4.47, 9.2, 32.81], [0.11, 0.94, 32.41], [2.54, 0.36, 31.38], [1.71, 8.39, 31.33], [3.57, 9.48, 30.69], [0.97, 1.24, 30.73], [0.15, 10.61, 30.09], [4.71, 7.67, 29.82], [1.72, 1.64, 29.03], [2.36, 9.83, 28.79], [4.26, 9.05, 27.12], [3.65, 0.69, 27.29], [5.2, 2.23, 27.64], [2.66, 10.1, 26.89], [1.69, 8.47, 26.34], [1.06, 0.14, 26.68], [3.03, 10.2, 24.98]], "largest_force_eV_per_A": 0.066}, "notes_on_the_results": {"warnings": ["The joined cell has rearranged, moving an atom of F in CaPdF₆ by 3.0 Å, and another search could end elsewhere."]}, "run_times": ["structure search with the learned potential PET-MAD and D3 (144 atoms): 435 s on 16 vCPUs (AMD EPYC).", "r²SCAN+rVV10 potentials and edges of a bulk crystal in our DFT code, 2 runs (8 atoms): 9 to 11 s each on 16 vCPUs (AMD EPYC, Intel Xeon).", "HSE06 band edges of a bulk crystal in our DFT code, 2 runs (8 atoms): 15 to 24 s each on 16 vCPUs (AMD EPYC).", "r²SCAN+rVV10 relaxation of a slab in our DFT code, 5 runs (64 to 144 atoms): 96 to 1,882 s each on 16 vCPUs (AMD EPYC, Intel Xeon).", "r²SCAN+rVV10 single point of a slab in our DFT code, 5 runs (64 to 144 atoms): 29 to 230 s each on 16 vCPUs (AMD EPYC, Intel Xeon)."]}